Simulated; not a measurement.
{"property": "ideal shear strength", "host": "Rh2Si", "host_structure": "Co2Si-type", "load": "shear on (1 0 1) along [0 1 0]", "series": ["Ideal strengths of Co2Si-type Rh2Si", "The ideal strength of Co2Si-type crystals in shear on (1 0 1) along [0 1 0]"], "definition": "The crystal's (1 0 1) planes, whose normal is z, are sheared evenly towards [0 1 0], which is x, with its atoms and the other five stresses relaxed. The ideal strength is the first peak of the true stress against the engineering strain, along a path that keeps the cell's periodicity and the symmetry that the load leaves. It is an upper bound for a crystal with no defects, and real ones usually fail far below it.", "method": "r²SCAN, PBEsol and RPBE each relaxed the crystal and followed its own path, in VASP 6.6.1 (a patched build), in a cell of 12 atoms with 648 k-points and Methfessel–Paxton smearing of 0.2 eV. All values are from plane waves to 600 eV and the PAW datasets Rh_sv_GW and Si. Stresses were corrected for the basis's Pulay stress. An optimiser of ours relaxed whatever the load's symmetry leaves free, until what was left should change the stress by about 1% or 0.02 GPa, though a point, even the peak, can be some 6% high where the crystal is about to give way. The highest point was then nudged, within that symmetry, and relaxed again more tightly. A fall of under 2% or 0.12 GPa isn't counted as a peak. The peak is the highest calculated point, so its strain can be off by half a step, and its stress can be about 2% low. The runs had no spin, and at the highest stress a start from parallel moments found no lower state. r²SCAN's path was tested near its highest stress, and further back if it was unstable there. The test took the phonons by finite displacements (Phonopy), at Γ alone, and long waves in every direction from the elastic constants under that stress. It misses instabilities at other wavevectors, and any that has healed by that strain. Wavevectors are in the conventional cell's reciprocal vectors. There is no spin–orbit coupling, zero-point motion or temperature.", "known_errors": "On the cases calculated so far, the main method missed its check against published measurements, most of them taken from abstracts or at second hand: a crystal's lowest limit in shear differed from the stress at an indenter's first pop-in by 38% (1.9 GPa) at the median of 22 crystals, and was the higher in 12, and the order was right in 83% of the pairs whose measurements differ by over 30%. In a sample of cases, a finer k-mesh with less smearing moved most peaks by under 1%, but several metals' by up to 7%. Where a curve pauses, the mesh can also decide whether that pause counts as the first peak, and so change the value severalfold. Single points in a second code, our DFT code, on the same structures gave most peak stresses within 2%, and all over 1 GPa within 6%. A metal's first slope is less certain than its peak. ", "peak_stress_GPa": {"r2SCAN": 10.3, "PBEsol": 11.9, "RPBE": 9.43}, "agreement": "The methods span 2.47 GPa, or 23% of their mean size.", "strain_at_the_peak_percent": {"r2SCAN": 12.2, "PBEsol": 14.0, "RPBE": 14.0}, "how_the_path_ends": {"r2SCAN, PBEsol and RPBE": "The stress passes through a smooth peak."}, "earlier_instability": "In r²SCAN no tested phonon or long wave is clearly unstable at a strain of 10.5%, where the stress is 97% of its highest.", "peak_stress_over_modulus_under_this_load_r2SCAN": 0.087, "unstrained_crystal": {"space_group": "Pnma (62)", "conventional_cell_to_which_the_indices_refer": {"r2SCAN": {"a_ang": 5.464, "b_ang": 3.922, "c_ang": 7.359}, "PBEsol": {"a_ang": 5.357, "b_ang": 3.923, "c_ang": 7.401}, "RPBE": {"a_ang": 5.531, "b_ang": 3.975, "c_ang": 7.447}}, "modulus_under_this_load_from_the_elastic_constants_r2SCAN_GPa": 119, "the_same_from_a_parabola_through_the_path's_first_three_points_r2SCAN_GPa": 120, "structure_r2SCAN": {"cell_ang": [[0.0, -3.258, 4.387], [3.922, 0.0, 0.0], [0.0, 5.908, 4.387]], "atoms_ang": ["Rh 0.980 4.023 3.169", "Rh 2.941 -0.386 2.935", "Rh 2.941 -1.373 5.605", "Rh 0.980 3.036 5.839", "Rh 0.980 -0.104 1.001", "Rh 2.941 2.254 3.998", "Rh 2.941 2.754 7.773", "Rh 0.980 0.397 4.776", "Si 0.980 -1.728 3.643", "Si 2.941 1.055 6.066", "Si 2.941 4.379 5.131", "Si 0.980 1.595 2.708"]}}, "path_r2SCAN": {"columns": ["strain_percent", "stress_GPa", "energy_meV_per_atom", "volume_change_percent", "strain_along_z_percent", "the_Rh–Si_bond_that_stretches_most_ang"], "rows": ["0.0 | 0.0 | 0.0 | 0.0 | 0.0 | 2.48", "1.4 | 1.66 | 0.9 | 0.0 | 0.0 | 2.499", "3.5 | 4.09 | 5.9 | 0.1 | 0.2 | 2.532", "7.0 | 7.71 | 23.0 | 0.5 | 0.6 | 2.602", "10.5 | 10.0 | 48.7 | 1.2 | 1.6 | 2.709", "12.2 | 10.3 | 63.3 | 1.7 | 2.2 | 2.799", "14.0 | 10.1 | 77.9 | 2.3 | 2.9 | 2.912"]}, "tests_of_stability_r2SCAN": {"columns": ["strain_percent", "lowest_phonon", "stiffness_of_the_softest_long_wave_GPa"], "rows": ["10.5 | 2.37 THz at Γ | 14.2"]}, "path_PBEsol_strain_percent_and_stress_GPa": "0.0 0.0; 1.4 1.75; 3.5 4.33; 7.0 8.21; 10.5 11.0; 12.2 11.7; 14.0 11.9; 15.8 11.8; 17.5 11.4", "path_RPBE_strain_percent_and_stress_GPa": "0.0 0.0; 1.4 1.46; 3.5 3.6; 7.0 6.77; 10.5 8.94; 12.2 9.38; 14.0 9.43; 15.8 9.33; 17.5 5.83", "at_the_highest_stress_r2SCAN": {"space_group": "P-1 (2)", "stresses_xx_yy_zz_yz_xz_xy_GPa_tension_positive": [0.01, 0.0, 0.0, 0.0, 10.3, 0.01], "bonds_in_the_cell_with_their_lengths_unstrained_and_here_ang": ["2 Rh–Si: 2.48 to 2.80", "2 Rh–Rh: 2.80 to 3.11", "2 Rh–Si: 2.80 to 3.00", "1 Rh–Rh: 2.81 to 3.01", "2 Rh–Rh: 2.77 to 2.94", "2 Rh–Rh: 2.85 to 2.96", "2 Rh–Rh: 2.85 to 2.95", "25 more sets", "2 Rh–Si: 2.48 to 2.37", "1 Rh–Rh: 2.81 to 2.67", "2 Rh–Si: 2.80 to 2.62"], "structure": {"cell_ang": [[0.45, -3.369, 4.485], [3.955, 0.0, 0.0], [0.696, 5.671, 4.485]], "atoms_ang": ["Rh 1.511 3.815 3.248", "Rh 3.272 -0.553 2.954", "Rh 3.590 -1.513 5.722", "Rh 1.828 2.856 6.016", "Rh 1.108 -0.100 1.010", "Rh 3.514 2.051 4.052", "Rh 3.992 2.402 7.960", "Rh 1.587 0.252 4.918", "Si 1.339 -1.841 3.761", "Si 3.660 0.901 6.139", "Si 3.762 4.143 5.209", "Si 1.441 1.402 2.831"]}}, "run_times": ["r²SCAN relaxation of the crystal, in VASP (12 atoms): 3,504 s on 32 vCPUs (AMD EPYC).", "r²SCAN relaxations along the path, in VASP, 6 runs (12 atoms): 1,642 to 3,307 s each on 32 vCPUs (AMD EPYC, Intel Xeon).", "r²SCAN single point at the peak, and a trial of moments, in VASP (12 atoms): 2,466 s on 32 vCPUs (AMD EPYC).", "r²SCAN phonons and stiffness of the unstrained crystal, in VASP (24 atoms): 9,177 s on 32 vCPUs (AMD EPYC).", "r²SCAN phonons and stiffness of the strained crystal, in VASP (12 atoms): 22,404 s on 32 vCPUs (AMD EPYC).", "PBEsol relaxation of the crystal, in VASP (12 atoms): 692 s on 32 vCPUs (AMD EPYC).", "PBEsol relaxations along the path, in VASP, 4 runs (12 atoms): 1,330 to 2,180 s each on 32 vCPUs (AMD EPYC, Intel Xeon).", "RPBE relaxation of the crystal, in VASP (12 atoms): 520 s on 32 vCPUs (Intel Xeon).", "RPBE relaxations along the path, in VASP, 5 runs (12 atoms): 1,222 to 7,530 s each on 32 vCPUs (AMD EPYC, Intel Xeon)."]}